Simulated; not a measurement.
{"formula": "LaIrGeSi", "space_group": "Cmcm", "property": "orbital make-up of the electronic states", "method": {"name": "r²SCAN, with Löwdin's projections of the states", "program": "our DFT code", "known_error": "In our tests on 61 crystals, our DFT code and VASP agreed within 0.05 eV on a centre and 1 point on a share nine times in ten, but another choice of orbitals often changes a share by 10 to 60% of itself, and typically moves a centre by 0.1 eV, or by 0.3 for an early metal's d and 0.7 for a metal's p."}, "notes": ["Our DFT code projects the states on free atoms' orbitals, made orthogonal by Löwdin's method, and our own script averages over energy, so counts and shares are approximate.", "A shell's centre is the mean energy of the middle 80% of its filled states, over all its element's atoms, and its marks are the means around their 10% and 90% points. Its count includes its share of the bonds, so a formally empty shell has one too.", "Energies are from the Fermi level, and states are counted down to −12 eV, or −17 for La 5d, Ge 4s, Ge 4p and Si 3p. A shell may have gaps between its marks, so its centre is a mean and needn't be a level. Weight in a distant band can pull a mark far out, and the centre too.", "Densities of states are of both spins, and are converged to about 5%, except beside narrow peaks and in dips. Those at the Fermi level are averaged over about 0.1 eV, so beside a steep edge they take in its tail.", "The rest of the states lies in shells that aren't named, such as most elements' outer s, or in no orbital, as between the atoms. Most metals' empty p shells aren't projected on, so their neighbours' counts and shares take in part of that weight.", "The d shell of La is wide enough to take in part of the neighbours' states, so its weight in the filled states and at the Fermi level can be too high.", "The f shell of La is empty in the free atom, so its count is mixed in from other states, and its weight in the filled states and at the Fermi level depends much on the projection.", "These states are calculated without spin–orbit coupling, which would split Ir 5d."], "values": {"filled_shells": {"La 5d": {"electrons_per_atom": 2.2, "centre_eV": -2.69, "lower_mark_eV": -8.4, "upper_mark_eV": -0.3}, "La 4f": {"electrons_per_atom": 0.2, "centre_eV": -1.87, "lower_mark_eV": -5.7, "upper_mark_eV": -0.2}, "Ir 5d": {"electrons_per_atom": 8.1, "centre_eV": -3.1, "lower_mark_eV": -5.5, "upper_mark_eV": -1.1}, "Ge 4s": {"electrons_per_atom": 1.4, "centre_eV": -8.8, "lower_mark_eV": -10.6, "upper_mark_eV": -4.0}, "Ge 4p": {"electrons_per_atom": 2.8, "centre_eV": -3.03, "lower_mark_eV": -7.2, "upper_mark_eV": -0.8}, "Si 3p": {"electrons_per_atom": 2.7, "centre_eV": -3.75, "lower_mark_eV": -7.3, "upper_mark_eV": -0.6}}, "states_at_the_fermi_level_per_eV_per_atom": 0.45, "mean_states_per_eV_per_atom_in_ranges_from_the_fermi_level": {"−1.5 to 0 eV": 0.62, "−0.3 to 0 eV": 0.51, "0 to 0.3 eV": 0.45, "0 to 1.5 eV": 0.34}, "shares_at_the_fermi_level_percent": {"La 5d": 31, "Ir 5d": 23, "Ge 4p": 16, "Si 3p": 16, "La 4f": 4, "Ge 4s": 3, "the rest": 8}, "states_at_the_fermi_level_per_eV_per_atom_of_its_element": {"La 5d": 0.56, "La 4f": 0.079, "Ir 5d": 0.41, "Ge 4s": 0.046, "Ge 4p": 0.28, "Si 3p": 0.28}}, "structure": {"cell": {"a": 4.335, "b": 17.271, "c": 4.291}, "sites": [["La", "4c", 0, 0.1094, 0.25], ["Ir", "4c", 0, 0.317, 0.25], ["Ge", "4c", 0, 0.4582, 0.25], ["Si", "4c", 0, 0.7499, 0.25]], "relaxed_in": "r²SCAN", "starting_structure": "a guess, made by putting other elements into another crystal's structure, and relaxing or resizing it with learned potentials"}, "ground_state": {"method": "r²SCAN", "program": "our DFT code", "energy_above_hull_meV_per_atom": 0, "magnetic_order": "none"}, "notes_on_the_results": {"notes": ["Within 1.5 eV of the Fermi level the density of states, per eV and atom and averaged over about 0.1 eV, is highest (0.70) at −1.45 eV. Within 1.5 eV of the Fermi level it is lowest (0.27) at +1.05 eV."]}, "run_times": {"this_property": ["Our DFT code, r²SCAN single point with density of states (8 atoms, 648 k-points, 3,840-point k-mesh for the density of states): 36 s on 16 vCPUs (AMD EPYC)."]}}